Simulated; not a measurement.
{"property": "segregation of a dopant, solute or vacancy to a planar fault", "host": "Cu", "host_structure": "fcc", "fault": "extrinsic stacking fault on (1 1 1)", "guest": "interstitial He", "series": ["Interstitials at the extrinsic stacking fault on (1 1 1) in fcc Cu"], "definition": "A segregation energy is that of the cell with the guest at a site, less that with it at the reference, 13.0 Å from the fault's middle. A negative one means that the fault binds the guest.", "method": "r²SCAN, with plane waves and PAW, in a fixed periodic cell of 156 sites, in which the faults lie 27 Å apart and the guest 8.8 Å from its images. The learned potential PET-MAD, which knows no charge, relaxed 12 starts, in the empty spheres near the fault and far from it. r²SCAN relaxed every atom from 6 starts, among them the potential's lowest forms, keeping each start's symmetry. The plane waves faded out smoothly about a cutoff of 450 eV, with Gaussian smearing of 0.2 eV, and energies are taken to zero width. It was relaxed on 4×4×1 k-points, and its energy is on 7×7×2. The DFT code's search for lower electronic states ran on each final structure, on the coarser mesh, and included magnetic ones. PBEsol and RPBE repeated the main sites as single points on r²SCAN's structures, at 360 and 360 eV. The structures were scaled by 0.997 for PBEsol and 1.027 for RPBE, which brings the pure host to that functional's own volume. There is no spin–orbit coupling, and no vibration or temperature. Neighbours are listed out to 3.08 Å, or to 1.22 times the nearest one's distance if that is more.", "known_errors": "These segregation energies haven't been checked against measurements. Wider or longer cells, or denser k-meshes, moved the energies of ten substitutional solutes in nonmagnetic elemental metals by 0.005 eV (5%) on average, and at most by 0.02. Larger cells weren't tried in compounds. A search with three times the starts and no symmetry changed one of 13 cases drawn at random, none of them an interstitial, by over 0.01 eV. That was Ni in TiN, by 0.06, which can leave its site in several directions. A metal's expansion is an estimate, corrected by the finer mesh's stress and a guessed stiffness, and can differ by 0.05 Å from its relaxed structure's.", "segregation_energy_on_the_lowest_site_found_in_the_fault's_own_layers_eV": {"r2SCAN": -0.055, "PBEsol": -0.056, "RPBE": -0.045}, "agreement": "The methods agree on the sign. They span 0.011, or 21% of their mean size.", "sites": [{"height_ang": -0.6, "segregation_energy_eV": {"r2SCAN": -0.055, "PBEsol": -0.056, "RPBE": -0.045}, "r2SCAN": {"neighbours_ang": "1 Cu at 1.820, 3 Cu at 1.867, 6 Cu at 2.925, 3 Cu at 2.957, 3 Cu at 3.062", "bader_charge_e": -0.11, "segregation_on_the_coarser_mesh_eV": -0.045}}, {"height_ang": -2.73, "segregation_energy_eV": {"r2SCAN": -0.007}, "r2SCAN": {"neighbours_ang": "1 Cu at 1.782, 3 Cu at 1.892, 1 Cu at 2.747, 6 Cu at 2.894, 3 Cu at 2.980", "bader_charge_e": -0.11, "segregation_on_the_coarser_mesh_eV": 0.0}}, {"height_ang": -2.81, "segregation_energy_eV": {"r2SCAN": -0.002}, "r2SCAN": {"neighbours_ang": "3 Cu at 1.891, 3 Cu at 2.129, 3 Cu at 2.985", "bader_charge_e": -0.12, "segregation_on_the_coarser_mesh_eV": 0.006}}, {"height_ang": -3.52, "segregation_energy_eV": {"r2SCAN": -0.043}, "r2SCAN": {"neighbours_ang": "1 Cu at 1.813, 3 Cu at 1.870, 6 Cu at 2.921, 3 Cu at 2.958, 3 Cu at 3.072", "bader_charge_e": -0.11, "segregation_on_the_coarser_mesh_eV": -0.034}}, {"height_ang": 12.99, "role": "the reference", "stands_at_eV": 0.0, "r2SCAN": {"neighbours_ang": "1 Cu at 1.818, 3 Cu at 1.867, 6 Cu at 2.924, 3 Cu at 2.958, 3 Cu at 3.063", "bader_charge_e": -0.11}}, {"height_ang": 13.42, "segregation_energy_eV": {"r2SCAN": 0.061}, "r2SCAN": {"neighbours_ang": "6 Cu at 1.995, 6 Cu at 3.082", "bader_charge_e": -0.12, "segregation_on_the_coarser_mesh_eV": 0.07}}], "relaxation_volume_at_the_reference_from_the_cell's_pressure_r2SCAN_ang3": 10.9, "clean_fault_r2SCAN": {"energy_mJ_per_m2": 52.7, "expansion_along_the_normal_ang": 0.01, "volume_for_each_site_ang3": 11.43}, "perfect_crystal_r2SCAN": {"space_group": "Fm-3m (225)", "unstrained_cell_to_which_the_indices_refer": {"a_ang": 3.576, "b_ang": 3.576, "c_ang": 3.576, "alpha": 90.0, "beta": 90.0, "gamma": 90.0}, "bulk_modulus_at_fixed_shape_and_sites_GPa": 162}, "structures_r2SCAN": {"about": "The atoms are those nearest the guest, in Å from it, with z along the fault's normal.", "cell_ang": [[7.585, -4.379, 0.0], [0.0, 8.759, 0.0], [0.0, 0.0, 26.848]], "at_a_height_of_-0.6_ang": ["He 0.000 0.000 0.000", "Cu 0.000 0.000 -1.820", "Cu 1.487 0.859 0.731", "Cu 0.000 -1.718 0.731", "Cu -1.487 0.859 0.731", "Cu 1.274 2.184 -1.472", "Cu 2.528 0.011 -1.472", "Cu -1.254 -2.195 -1.472", "Cu 1.254 -2.195 -1.472", "Cu -2.528 0.011 -1.472", "Cu -1.274 2.184 -1.472", "Cu -2.506 -1.447 0.608", "Cu 2.506 -1.447 0.608", "Cu 0.000 2.894 0.608", "Cu -1.258 -0.727 2.695", "Cu 0.000 1.453 2.695", "Cu 1.258 -0.727 2.695", "Cu 1.311 0.757 -3.631", "Cu 0.000 -1.514 -3.631", "Cu -1.311 0.757 -3.631", "Cu 1.277 -3.710 0.603", "Cu -2.575 2.961 0.603", "Cu 2.575 1.487 2.753", "Cu 0.000 -2.974 2.753", "Cu -2.575 1.487 2.753", "Cu -2.515 -1.452 -3.543", "Cu 2.515 -1.452 -3.543", "Cu 0.000 2.904 -3.543", "Cu -3.780 -2.183 -1.474", "Cu 0.000 4.365 -1.474"], "at_the_reference": ["He 0.000 0.000 0.000", "Cu 0.000 0.000 1.818", "Cu 1.487 0.859 -0.732", "Cu 0.000 -1.717 -0.732", "Cu -1.487 0.859 -0.732", "Cu 1.265 2.188 1.471", "Cu 2.527 0.002 1.471", "Cu -1.262 -2.190 1.471", "Cu 1.262 -2.190 1.471", "Cu -2.527 0.002 1.471", "Cu -1.265 2.188 1.471", "Cu -2.507 -1.448 -0.607", "Cu 2.507 -1.448 -0.607", "Cu 0.000 2.895 -0.607", "Cu -1.260 -0.727 -2.696", "Cu 1.260 -0.727 -2.696", "Cu 0.000 1.454 -2.696", "Cu -1.312 -0.757 3.626", "Cu 1.312 -0.757 3.626", "Cu 0.000 1.515 3.626", "Cu 1.277 -3.710 -0.600", "Cu -2.574 2.961 -0.600", "Cu 2.576 1.487 -2.749", "Cu 0.000 -2.975 -2.749", "Cu -2.576 1.487 -2.749", "Cu 2.520 1.455 3.541", "Cu 0.000 -2.910 3.541", "Cu -2.520 1.455 3.541", "Cu -3.788 -2.187 1.473", "Cu 0.000 4.374 1.473"]}, "run_times": ["r²SCAN relaxation of the perfect crystal, in the DFT code (1 atoms): 12 s on 8 vCPUs (AMD EPYC).", "r²SCAN relaxation of a fault, with single points of it and of the perfect crystal, in the DFT code (13 atoms): 270 s on 16 vCPUs (AMD EPYC).", "a search of a guest's sites and forms on the learned potential PET-MAD (156 atoms): 53 s on 16 vCPUs (AMD EPYC).", "r²SCAN runs of the wide cell without a guest, in the DFT code, 2 runs (156 atoms): 172 to 492 s each on 16 vCPUs (AMD EPYC 9755, Intel Xeon).", "r²SCAN relaxation and single point of a guest at one site, in the DFT code, 6 runs (157 atoms): 1,386 to 2,877 s each on 16 vCPUs (AMD EPYC 9755, Intel Xeon 6975P-C).", "PBEsol search for the perfect crystal's volume, in the DFT code (1 atoms): 4 s on 8 vCPUs (AMD EPYC).", "PBEsol single points on r²SCAN's structures, in the DFT code, 2 runs (157 atoms): 769 to 852 s each on 16 vCPUs (AMD EPYC 9755, Intel Xeon).", "RPBE search for the perfect crystal's volume, in the DFT code (1 atoms): 6 s on 8 vCPUs (AMD EPYC).", "RPBE single points on r²SCAN's structures, in the DFT code, 2 runs (157 atoms): 408 to 603 s each on 16 vCPUs (Intel Xeon)."]}